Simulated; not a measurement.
{"formula": "GeI2O6F2", "space_group": "P2_1", "property": "Bader charges", "method": {"name": "r²SCAN+rVV10, with Bader's analysis of the density", "program": "our DFT code", "known_error": "In our tests on over 100 crystals, our DFT code's and VASP's mean charges of an element differed by 0.01 e in the median, and by about 0.3 e at most, in perchlorates, where our DFT code's match a calculation with all the electrons."}, "notes": ["Sites are numbered by element in the order of the structure's list, and are given only where an element's atoms differ by 0.05 e or more.", "A Bader charge is not an oxidation state: in a salt it's usually smaller, and in an alloy it also counts how the atoms share the space.", "Our own script averages the atoms' charges, and gives any maximum of the density on a bond between two like atoms of a non-metal or metalloid to those atoms.", "The values leave out spin–orbit coupling.", "The remaining notes are on the crystal's structure and ground state.", "The gap in r²SCAN+rVV10 is typically 20 to 30% too narrow, by our tests."], "structure": {"cell": {"a": 5.203, "b": 9.444, "c": 6.154, "beta": 105.61}, "sites": [["Ge", "2a", 0.1892, 0, 0.292], ["I", "2a", 0.1979, 0.3923, 0.3649], ["I", "2a", 0.4228, 0.6172, 0.0487], ["O", "2a", 0.0501, 0.88, 0.471], ["O", "2a", 0.1332, 0.6062, 0.7988], ["O", "2a", 0.1472, 0.5777, 0.2852], ["O", "2a", 0.3309, 0.1281, 0.1212], ["O", "2a", 0.4851, 0.4323, 0.1236], ["O", "2a", 0.4844, 0.4025, 0.6178], ["F", "2a", 0.0901, 0.8743, 0.0665], ["F", "2a", 0.2866, 0.127, 0.5208]], "relaxed_in": "r²SCAN+rVV10", "starting_structure": "a guess, made by putting other elements into another crystal's structure, and relaxing or resizing it with learned potentials"}, "values": {"mean_charges_e": {"Ge": 2.69, "I": 2.8, "O": -1.13, "F": -0.75}, "charges_of_unlike_sites_e": {"O1": -1.16, "O2": -1.16, "O3": -1.06, "O4": -1.17, "O5": -1.08, "O6": -1.17}, "mean_basin_volumes_Å3": {"Ge": 5.8, "I": 15.0, "O": 14.1, "F": 12.7}}, "ground_state": {"method": "r²SCAN+rVV10", "program": "our DFT code", "energy_above_hull_meV_per_atom": 0, "magnetic_order": "none"}, "run_times": {"this_property": ["Our DFT code, r²SCAN+rVV10 single point with Bader charges (22 atoms, 120 k-points): 29 s on 16 vCPUs (Intel Xeon)."]}}